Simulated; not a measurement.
{"property": "how strain changes a point defect's energies", "host": "zinc-blende GaAs", "formula": "GaAs", "defect": "Cu on a site of Ga paired with Ga on a site of As", "symbol": "Cu_Ga–Ga_As", "method": "Plane-wave PAW DFT, in a supercell of 256 sites with one k-point away from Γ, Gaussian smearing of 0.01 eV and no symmetry, at 0 K and without vibrations, dispersion or spin–orbit coupling. Each charge starts from its own lowest site, structure and spin, which a search of many sites, rebonded shapes and random moves had found in r²SCAN and HSE06, without strain and with an older build. Other low shapes or spins were tried again here, and any that came lower was taken. HSE06 relaxed the atoms to 0.005 eV/Å without strain, and to 0.01 at each strain of the series. DD-r²SCAN, r²SCAN and HSEsol each moved the atoms again, without strain. Each method has its own lattice and elastic constants, and its cutoff's middle is 390 eV in HSE06, 450 eV in DD-r²SCAN, 450 eV in r²SCAN and 570 eV in HSEsol. DD-r²SCAN is a dielectric-dependent global hybrid on r²SCAN, whose 8.6% of exact exchange is the inverse of r²SCAN's optical permittivity. G₀W₀ gives only the slope of the host's gap, on r²SCAN's orbitals and lattice and among 6×6×6 k-points, and warned that its gap or screening isn't converged. Each relaxed cell was searched for lower electronic states, with an open shell's net spin held. A strained one starts from the unstrained structure and magnetic order, so another form may come lower under strain. Dipoles come from the stress less the perfect supercell's, averaged over the defect's own symmetry. Charged formation energies have Kumagai and Oba's correction, with r²SCAN's static permittivity and its slope in the strain. Their dipoles take the band edge's own slope, in place of the program's estimated offset.", "known_error": "Against measurements, and as a share of their mean size, HSE06 missed the volumes of 12 dopants in Si, Ge, GaAs and diamond by 20% on average, the pressure shifts of 16 levels in Si, Ge, GaAs and InP by 19%, and the traceless dipoles of 6 defects in Si and diamond by 26%, with every clear sign right. Most of those levels' shifts are largely the band's own. No other host was checked, and so no oxide or nitride.", "definitions": "Strain and stress are positive in tension. The conventional cell's a lies along x and its b in the plane of x and y, and tensors are listed as xx, yy, zz, yz, xz and xy. The elastic dipole is minus the formation energy's slope in the strain, with the atoms' chemical potentials fixed. The relaxation volume is that energy's slope in the pressure, where 1 Å³ is 6.24 meV/GPa. It's the crystal's change of volume at a fixed number of sites. An atom's listed neighbours are only its nearest, and may leave out bonds that are over about a tenth longer. A charged defect's values depend on where its electrons go, and have the Fermi level tied to the valence band's top unless they name the conduction band. Where a strain splits either edge, dipoles and slopes take its mean, while the series takes the highest valence state and the lowest conduction one. Under biaxial strain the crystal is a film on the named plane with a free face, and under uniaxial stress a bar along the named direction with free sides, both by linear elasticity. Slopes are for the printed orientation under each equivalent plane or direction. The series takes at each sign the one that lowers the energy most, as if the defect could turn. Each charge is oriented and turned by itself, so the difference of two charges' printed slopes needn't be a level's.", "notes": ["At the charge 0: Another spin lay close in the search, so the spin is uncertain.", "By the search it can also take the charge +2, at which it wasn't strained.", "r²SCAN has no value for the charge 0, since an atom moved 0.46 Å from HSE06's structure.", "At a biaxial strain of -2% in HSE06, the charge 0 may have changed its form, as an atom moved 0.49 Å and its energy is 16 meV higher than the stresses account for."], "host_crystal": {"space_group": "F-43m", "a_b_c_Å": {"HSE06": [5.684, 5.684, 5.684], "DD-r²SCAN": [5.658, 5.658, 5.658], "r²SCAN": [5.668, 5.668, 5.668], "HSEsol": [5.63, 5.63, 5.63]}, "volume_per_atom_Å3": {"HSE06": 22.95, "DD-r²SCAN": 22.64, "r²SCAN": 22.76, "HSEsol": 22.31}, "bulk_modulus_GPa": {"HSE06": 72, "DD-r²SCAN": 75, "r²SCAN": 72, "HSEsol": 78}, "elastic_constants_in_HSE06_GPa": {"C11": 117, "C12": 50, "C44": 60}, "band_gap_eV": {"HSE06": 1.28, "DD-r²SCAN": 1.4, "r²SCAN": 0.96, "HSEsol": 1.42}, "gap_under_pressure_meV_per_GPa": {"HSE06": 117.0, "DD-r²SCAN": 113.9, "r²SCAN": 110.7, "HSEsol": 110.2, "G₀W₀": 123.9}, "dipole_to_add_per_unit_charge_for_the_conduction_band_in_HSE06_eV": [8.4, 8.4, 8.4, 0.0, 0.0, 0.0]}, "states": [{"charge": 0, "net_spin_μB": 0, "structure_in_HSE06": {"point_group_within_0.04_Å": "m", "in_words": "One Cu has 3 As at 2.34 to 2.35 Å and 1 Ga at 2.46 Å, and lies 0.40 Å from a site of Ga, which in the perfect crystal has 4 neighbours at a mean 2.46 Å. One Ga has 1 Cu at 2.46 Å and 2 Ga at 2.47 Å, and lies 0.67 Å from a site of As, which in the perfect crystal has 4 neighbours at a mean 2.46 Å. The host's other largest moves are Ga by 0.42 Å.", "nearest_atoms_Å": ["Ga 0.91 0.59 -0.59", "Cu -0.91 -0.59 0.59", "As -2.03 -1.76 -1.09", "As -2.03 1.09 1.76", "As 0.84 -1.70 1.70", "Ga 2.06 2.49 0.49", "Ga 2.06 -0.49 -2.49", "Ga -0.92 2.71 -2.71"]}, "Bader_charges_and_volumes_in_HSE06": "Cu +0.08 e and 17.0 Å³; Ga +0.25 e and 24.6 Å³; the perfect host's As -0.82 e and 29.4 Å³; the perfect host's Ga +0.82 e and 16.5 Å³", "elastic_dipole_eV": {"HSE06": [0.6, 2.4, 2.4, 6.1, 2.6, -2.6], "DD-r²SCAN": [-2.1, 1.1, 1.1, 6.6, 1.7, -1.7], "HSEsol": [-0.6, 1.6, 1.6, 6.6, 2.3, -2.3]}, "relaxation_volume_Å3": {"HSE06": 3.9, "DD-r²SCAN": 0.1, "HSEsol": 1.8}, "slopes_of_the_formation_energy": {"meV_per_%_of_biaxial_strain": {"(0 0 1), (0 1 0)": {"HSE06": -9, "DD-r²SCAN": 20, "HSEsol": 4}, "(1 0 0)": {"HSE06": -42, "DD-r²SCAN": -40, "HSEsol": -38}}, "meV_per_%_of_strain_under_uniaxial_stress": {"[1 1 0], [1 0 -1]": {"HSE06": 22, "DD-r²SCAN": 27, "HSEsol": 25}, "[1 -1 0], [1 0 1]": {"HSE06": -31, "DD-r²SCAN": -8, "HSEsol": -21}, "[0 1 1]": {"HSE06": -83, "DD-r²SCAN": -87, "HSEsol": -86}, "[0 1 -1]": {"HSE06": 42, "DD-r²SCAN": 47, "HSEsol": 49}}}}, {"charge": -1, "net_spin_μB": 1, "structure_in_HSE06": {"point_group_within_0.04_Å": "m", "in_words": "One Cu has 3 As at 2.34 to 2.35 Å and 1 Ga at 2.67 Å, and lies 0.27 Å from a site of Ga, which in the perfect crystal has 4 neighbours at a mean 2.46 Å. One Ga has 3 Ga at 2.45 to 2.59 Å and 1 Cu at 2.67 Å, and lies on a site of As, which in the perfect crystal has 4 neighbours at a mean 2.46 Å. The largest moments, in μB, are 0.20 on Ga and 0.18 on Ga.", "nearest_atoms_Å": ["Ga 0.80 0.76 -0.75", "Cu -0.80 -0.76 0.75", "As -1.99 -1.97 -0.86", "As 0.82 -1.95 1.95", "As -1.98 0.86 1.97", "Ga 2.10 2.24 0.70", "Ga 2.10 -0.70 -2.24", "Ga -0.72 2.24 -2.24"]}, "Bader_charges_and_volumes_in_HSE06": "Cu +0.11 e and 17.4 Å³; Ga +0.14 e and 23.6 Å³", "elastic_dipole_eV": {"HSE06": [-1.4, 0.6, 0.6, 5.7, 2.7, -2.7], "DD-r²SCAN": [-2.2, -0.2, -0.2, 5.9, 2.8, -2.8], "r²SCAN": [-2.6, -0.5, -0.5, 5.8, 2.7, -2.7], "HSEsol": [-2.1, -0.1, -0.1, 6.0, 2.9, -2.9]}, "relaxation_volume_Å3": {"HSE06": -0.1, "DD-r²SCAN": -1.8, "r²SCAN": -2.7, "HSEsol": -1.7}, "relaxation_volume_with_the_Fermi_level_at_the_conduction_band_Å3": {"HSE06": -18.9, "DD-r²SCAN": -20.1, "r²SCAN": -20.4, "HSEsol": -19.3}, "slopes_of_the_formation_energy": {"meV_per_%_of_biaxial_strain": {"(0 0 1), (0 1 0)": {"HSE06": 13, "DD-r²SCAN": 23, "r²SCAN": 26, "HSEsol": 22}, "(1 0 0)": {"HSE06": -23, "DD-r²SCAN": -16, "r²SCAN": -11, "HSEsol": -16}}, "meV_per_%_of_strain_under_uniaxial_stress": {"[1 1 0], [1 0 -1]": {"HSE06": 34, "DD-r²SCAN": 40, "r²SCAN": 41, "HSEsol": 40}, "[1 -1 0], [1 0 1]": {"HSE06": -22, "DD-r²SCAN": -18, "r²SCAN": -15, "HSEsol": -19}, "[0 1 1]": {"HSE06": -69, "DD-r²SCAN": -67, "r²SCAN": -64, "HSEsol": -70}, "[0 1 -1]": {"HSE06": 46, "DD-r²SCAN": 52, "r²SCAN": 53, "HSEsol": 54}}}}, {"charge": -2, "net_spin_μB": 0, "structure_in_HSE06": {"point_group_within_0.04_Å": "3m", "in_words": "One Cu has 3 As at 2.34 Å, and lies 0.31 Å from a site of Ga, which in the perfect crystal has 4 neighbours at a mean 2.46 Å. One Ga has 3 Ga at 2.41 Å and 1 Cu at 2.82 Å, and lies on a site of As, which in the perfect crystal has 4 neighbours at a mean 2.46 Å.", "nearest_atoms_Å": ["Cu -0.81 0.81 -0.81", "Ga 0.81 -0.81 0.81", "As -1.99 -0.83 -1.99", "As -1.99 1.99 0.83", "As 0.83 1.99 -1.99", "Ga 2.13 -2.13 -0.72", "Ga -0.72 -2.13 2.13", "Ga 2.13 0.72 2.13"]}, "Bader_charges_and_volumes_in_HSE06": "Cu +0.14 e and 17.5 Å³; Ga +0.14 e and 22.9 Å³", "elastic_dipole_eV": {"HSE06": [0.9, 0.9, 0.9, 4.2, -4.2, 4.2], "DD-r²SCAN": [0.1, 0.1, 0.1, 4.4, -4.4, 4.4], "r²SCAN": [-0.3, -0.3, -0.3, 4.4, -4.4, 4.4], "HSEsol": [0.1, 0.1, 0.1, 4.5, -4.5, 4.5]}, "relaxation_volume_Å3": {"HSE06": 2.1, "DD-r²SCAN": 0.3, "r²SCAN": -0.7, "HSEsol": 0.2}, "relaxation_volume_with_the_Fermi_level_at_the_conduction_band_Å3": {"HSE06": -35.4, "DD-r²SCAN": -36.2, "r²SCAN": -36.2, "HSEsol": -35.1}, "slopes_of_the_formation_energy": {"meV_per_%_of_biaxial_strain": {"(0 0 1), (0 1 0), (1 0 0)": {"HSE06": -11, "DD-r²SCAN": -2, "r²SCAN": 4, "HSEsol": -1}}, "meV_per_%_of_strain_under_uniaxial_stress": {"[1 1 0], [1 0 -1], [0 1 1]": {"HSE06": -48, "DD-r²SCAN": -46, "r²SCAN": -43, "HSEsol": -47}, "[1 -1 0], [0 1 -1], [1 0 1]": {"HSE06": 37, "DD-r²SCAN": 44, "r²SCAN": 47, "HSEsol": 46}}}}], "levels": [{"transition": "(0/-1)", "above_the_valence_band_eV": {"HSE06": 0.48, "DD-r²SCAN": 0.39, "HSEsol": 0.43}, "growth_of_its_distance_from_the_valence_band_meV_per_GPa": {"HSE06": -25, "DD-r²SCAN": -12, "HSEsol": -22}, "growth_of_its_distance_from_the_conduction_band_meV_per_GPa": {"HSE06": 142, "DD-r²SCAN": 126, "HSEsol": 132}}, {"transition": "(-1/-2)", "above_the_valence_band_eV": {"HSE06": 0.63, "DD-r²SCAN": 0.66, "r²SCAN": 0.52, "HSEsol": 0.62}, "growth_of_its_distance_from_the_valence_band_meV_per_GPa": {"HSE06": 14, "DD-r²SCAN": 13, "r²SCAN": 12, "HSEsol": 12}, "growth_of_its_distance_from_the_conduction_band_meV_per_GPa": {"HSE06": 103, "DD-r²SCAN": 100, "r²SCAN": 99, "HSEsol": 98}}], "agreement_of_the_methods": "Each of the defect's volumes and slopes has 3 to 4 methods. Of the 24 that aren't close to zero, they differ on the sign of 3 (the biaxial slope for the charge 0 on (0 0 1), the volume of the charge -2 and the biaxial slope for the charge -2 on (0 0 1)), and their range is a median 16% of the largest size. They differ on the order of the charges' volumes.", "series_in_HSE06": {"hydrostatic_pressure": {"volume_change_%": [-1.5, 0.0, 1.5], "pressure_GPa": [1.12, 0.0, -1.04], "band_gap_eV": [1.413, 1.285, 1.158], "charge_0": {"change_in_formation_energy_meV": [22, 0, -30], "mean_distance_from_Cu_to_its_3_nearest_As_Å": [2.33, 2.342, 2.354], "mean_distance_from_Ga_to_its_1_nearest_Cu_Å": [2.446, 2.461, 2.478]}, "charge_-1": {"change_in_formation_energy_meV": [-4, 0, -4], "mean_distance_from_Cu_to_its_3_nearest_As_Å": [2.333, 2.344, 2.356], "mean_distance_from_Ga_to_its_3_nearest_Ga_Å": [2.486, 2.498, 2.511]}, "charge_-2": {"change_in_formation_energy_meV": [11, 0, -20], "mean_distance_from_Cu_to_its_3_nearest_As_Å": [2.329, 2.339, 2.35], "mean_distance_from_Ga_to_its_3_nearest_Ga_Å": [2.403, 2.411, 2.42]}, "(0/-1)_above_the_valence_band_eV": [0.457, 0.483, 0.509], "(-1/-2)_above_the_valence_band_eV": [0.643, 0.628, 0.612]}, "biaxial_strain_on_(0 0 1)_unless_another_is_named": {"strain_%": [-2.0, -1.0, 0.0, 1.0, 2.0], "stress_GPa": [-2.67, -1.29, 0.0, 1.2, 2.32], "volume_change_per_unit_strain": 1.15, "band_gap_eV": [1.392, 1.342, 1.285, 1.114, 0.947], "rise_of_the_valence_top_beyond_its_mean_slope_meV": [82, 39, 0, 72, 141], "what_spin–orbit_coupling_would_add_to_that_rise_meV": [1, 1, 0, -29, -48], "charge_0": {"plane": ["(0 0 1)", "(0 0 1)", null, "(1 0 0)", "(1 0 0)"], "change_in_formation_energy_meV": [-83, -9, 0, -49, -112], "mean_distance_from_Cu_to_its_3_nearest_As_Å": [2.326, 2.332, 2.342, 2.35, 2.359], "mean_distance_from_Ga_to_its_1_nearest_Cu_Å": [2.468, 2.453, 2.461, 2.477, 2.496]}, "charge_-1": {"plane": ["(0 0 1)", "(0 0 1)", null, "(1 0 0)", "(1 0 0)"], "change_in_formation_energy_meV": [-195, -75, 0, -103, -216], "mean_distance_from_Cu_to_its_3_nearest_As_Å": [2.328, 2.336, 2.344, 2.353, 2.361], "mean_distance_from_Ga_to_its_3_nearest_Ga_Å": [2.475, 2.484, 2.498, 2.508, 2.518]}, "charge_-2": {"change_in_formation_energy_meV": [-189, -77, 0, -164, -337], "mean_distance_from_Cu_to_its_3_nearest_As_Å": [2.325, 2.332, 2.339, 2.347, 2.356], "mean_distance_from_Ga_to_its_3_nearest_Ga_Å": [2.399, 2.405, 2.411, 2.419, 2.426]}, "(0/-1)_above_the_valence_band_eV": [0.37, 0.417, 0.483, 0.429, 0.378], "(-1/-2)_above_the_valence_band_eV": [0.634, 0.626, 0.628, 0.567, 0.507]}, "uniaxial_stress_along_[1 1 0]_unless_another_is_named": {"strain_%": [-1.0, 0.0, 1.0], "stress_GPa": [-1.25, 0.0, 1.19], "volume_change_per_unit_strain": 0.56, "band_gap_eV": [1.27, 1.285, 1.2], "rise_of_the_valence_top_beyond_its_mean_slope_meV": [59, 0, 34], "what_spin–orbit_coupling_would_add_to_that_rise_meV": [-24, 0, -7], "charge_0": {"direction": ["[0 1 -1]", null, "[0 1 1]"], "change_in_formation_energy_meV": [-51, 0, -82], "mean_distance_from_Cu_to_its_3_nearest_As_Å": [2.34, 2.342, 2.348], "mean_distance_from_Ga_to_its_1_nearest_Cu_Å": [2.458, 2.461, 2.467]}, "charge_-1": {"direction": ["[0 1 -1]", null, "[0 1 1]"], "change_in_formation_energy_meV": [-114, 0, -103], "mean_distance_from_Cu_to_its_3_nearest_As_Å": [2.343, 2.344, 2.351], "mean_distance_from_Ga_to_its_3_nearest_Ga_Å": [2.496, 2.498, 2.504]}, "charge_-2": {"direction": ["[1 -1 0]", null, "[1 1 0]"], "change_in_formation_energy_meV": [-166, 0, -116], "mean_distance_from_Cu_to_its_3_nearest_As_Å": [2.338, 2.339, 2.345], "mean_distance_from_Ga_to_its_3_nearest_Ga_Å": [2.411, 2.411, 2.417]}, "(0/-1)_above_the_valence_band_eV": [0.419, 0.483, 0.462], "(-1/-2)_above_the_valence_band_eV": [0.576, 0.628, 0.614]}}, "run_times": ["r²SCAN relaxation and search for lower states of the perfect supercell, in the DFT code (256 atoms): 281 s on 32 vCPUs (AMD EPYC).", "r²SCAN relaxation, in the DFT code (256 atoms): 533 s on 16 vCPUs (Intel Xeon 6975P-C).", "r²SCAN relaxation, in the DFT code (256 atoms): 484 s on 32 vCPUs (Intel Xeon 6975P-C).", "HSE06 relaxation and search for lower states of the perfect supercell, in the DFT code (256 atoms): 90 s on one H200.", "HSE06 relaxation, in the DFT code, 2 runs (256 atoms): 27 to 45 s each on one H100.", "HSE06 relaxation and search for lower states, in the DFT code, 3 runs (256 atoms): 109 to 169 s each on one H100.", "HSE06 relaxations and searches for lower states under strain of the perfect supercell, in the DFT code, 7 runs (256 atoms): 166 to 311 s each on one H200.", "HSE06 relaxations and searches for lower states under strain, in the DFT code, 3 runs (256 atoms): 824 to 943 s each on one H100.", "DD-r²SCAN relaxation and search for lower states of the perfect supercell, in the DFT code (256 atoms): 122 s on one H200.", "DD-r²SCAN relaxation and search for lower states, in the DFT code, 3 runs (256 atoms): 145 to 185 s each on one H100.", "r²SCAN relaxation and search for lower states, in the DFT code, 3 runs (256 atoms): 705 to 1,466 s each on 32 vCPUs (Intel Xeon 6975P-C).", "HSEsol relaxation and search for lower states of the perfect supercell, in the DFT code (256 atoms): 162 s on one H100.", "HSEsol relaxation and search for lower states, in the DFT code, 3 runs (256 atoms): 195 to 236 s each on one H100."]}